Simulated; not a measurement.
{"formula": "Ba5LaO6", "space_group": "C2/m", "property": "phonon spectrum", "method": {"name": "harmonic phonons by finite displacements in r²SCAN", "program": "The DFT code for the forces and phonopy 4.13 for the interpolation, with our own scripts for the force constants and sums", "known_error": "In our tests on crystals that r²SCAN makes metals without moments, the entropy at 298 K was typically 2% from the measured one and at worst 13% too low (13 crystals), the highest optical frequency at Γ, without any longitudinal shift, typically 4% and at worst 14% (14), and the zone's boundary wasn't tested."}, "notes": ["The force constants are from frozen waves at 6 distinct wavevectors, on a superlattice that is at least 13 Å across.", "The electrons are smeared by 0.15 eV, which weakens any anomaly that comes from the Fermi surface.", "The sums over the modes are given whether or not the crystal survives to each temperature, and leave out anharmonicity, thermal expansion and the electrons' part.", "The k-points can move a metal's low modes far: in our tests a denser mesh raised one by half in one metal, and made a large imaginary one real in another.", "An instability that the Fermi surface causes between the calculated wavevectors could be missed, as could a weak one to a uniform strain.", "The Debye temperature is that of a Debye spectrum with the same mean frequency, and can lie far from the usual one, which rests on the sound waves.", "The dispersion's lines are in the reciprocal axes of the conventional cell, and run from Γ up to the wave that doubles the primitive cell. A point with * is interpolated, which is least sure for the lowest branches, and can make a real mode imaginary.", "Wavevectors q are in the reciprocal axes of the conventional cell. After ≡ comes the shortest equivalent one."], "caution": "Some of these results are doubtful; see the notes after them.", "structure": {"cell": {"a": 6.696, "b": 11.609, "c": 6.677, "beta": 109.42}, "sites": [["Ba", "2a", 0, 0, 0], ["Ba", "4g", 0, 0.3332, 0], ["Ba", "4h", 0, 0.1669, 0.5], ["La", "2d", 0, 0.5, 0.5], ["O", "4i", 0.2747, 0, 0.7366], ["O", "8j", 0.229, 0.3484, 0.7311]], "relaxed_in": "r²SCAN", "starting_structure": "a guess, made by putting other elements into another crystal's structure, and relaxing or resizing it with learned potentials"}, "values": {"has_imaginary_modes": false, "highest_frequency_cm-1": 378, "optical_frequencies_at_gamma_cm-1": [66, 73, 79, 88, 88, 91, 104, 106, 116, 116, 126, 130, 142, 148, 167, 188, 191, 196, 204, 224, 228, 229, 229, 232, 234, 240, 242, 248, 285, 298, 303, 346, 370], "frequencies_at_zone_boundary_cm-1": {"q = (0, 0, 1/2)": [52, 55, 56, 56, 84, 84, 85, 88, 99, 102, 104, 110, 119, 127, 128, 133, 146, 151, 198, 198, 204, 211, 219, 224, 228, 233, 235, 236, 238, 239, 257, 286, 298, 302, 304, 356], "q = (1, 0, 0) ≡ (0, 1, 0)": [52, 59, 61, 70, 71, 71, 90, 91, 93, 94, 95, 104, 110, 124, 127, 128, 153, 168, 187, 191, 196, 202, 218, 221, 222, 231, 232, 242, 243, 246, 248, 272, 287, 310, 333, 371], "q = (1/2, 1/2, 0)": [57, 58, 65, 69, 80, 85, 88, 88, 95, 95, 97, 106, 110, 124, 126, 134, 148, 155, 187, 196, 204, 210, 216, 224, 226, 229, 229, 238, 240, 249, 277, 287, 292, 305, 312, 358], "q = (1/2, 1/2, 1/2)": [61, 65, 68, 72, 73, 75, 83, 84, 91, 93, 94, 97, 112, 123, 127, 135, 152, 163, 182, 191, 203, 207, 208, 219, 219, 224, 236, 241, 244, 249, 249, 296, 296, 313, 331, 378], "q = (1, 0, 1/2) ≡ (0, 1, 1/2)": [64, 72, 74, 75, 80, 82, 84, 84, 87, 89, 99, 100, 114, 119, 135, 137, 138, 151, 189, 190, 205, 213, 214, 224, 224, 225, 229, 238, 241, 243, 286, 299, 304, 310, 313, 364]}, "dispersion_cm-1": {"(ζ, 0, 0)": {"ζ = 0": [0, 0, 0, 66, 73, 79, 88, 88, 91, 104, 106, 116, 116, 126, 130, 142, 148, 167, 188, 191, 196, 204, 224, 228, 229, 229, 232, 234, 240, 242, 248, 285, 298, 303, 346, 370], "ζ = 1/2*": [53, 53, 69, 75, 78, 82, 83, 88, 89, 94, 106, 107, 120, 120, 124, 138, 147, 152, 193, 196, 206, 208, 220, 221, 224, 228, 231, 236, 243, 245, 273, 283, 300, 305, 307, 360], "ζ = 1": [52, 59, 61, 70, 71, 71, 90, 91, 93, 94, 95, 104, 110, 124, 127, 128, 153, 168, 187, 191, 196, 202, 218, 221, 222, 231, 232, 242, 243, 246, 248, 272, 287, 310, 333, 371]}, "(0, ζ, 0)": {"ζ = 0": [0, 0, 0, 66, 73, 79, 88, 88, 91, 104, 106, 116, 116, 126, 130, 142, 148, 167, 188, 191, 196, 204, 224, 228, 229, 229, 232, 234, 240, 242, 248, 285, 298, 303, 346, 370], "ζ = 1/2*": [34, 36, 59, 68, 70, 81, 83, 89, 92, 95, 104, 108, 114, 116, 128, 142, 155, 167, 188, 191, 202, 207, 218, 226, 226, 231, 234, 239, 242, 244, 248, 250, 290, 320, 346, 367], "ζ = 1": [52, 59, 61, 70, 71, 71, 90, 91, 93, 94, 95, 104, 110, 124, 127, 128, 153, 168, 187, 191, 196, 202, 218, 221, 222, 231, 232, 242, 243, 246, 248, 272, 287, 310, 333, 371]}, "(0, 0, ζ)": {"ζ = 0": [0, 0, 0, 66, 73, 79, 88, 88, 91, 104, 106, 116, 116, 126, 130, 142, 148, 167, 188, 191, 196, 204, 224, 228, 229, 229, 232, 234, 240, 242, 248, 285, 298, 303, 346, 370], "ζ = 1/4*": [31, 32, 55, 64, 69, 84, 84, 85, 94, 105, 108, 112, 118, 126, 127, 147, 147, 158, 191, 195, 202, 211, 223, 225, 227, 228, 231, 237, 238, 243, 244, 286, 300, 300, 336, 359], "ζ = 1/2": [52, 55, 56, 56, 84, 84, 85, 88, 99, 102, 104, 110, 119, 127, 128, 133, 146, 151, 198, 198, 204, 211, 219, 224, 228, 233, 235, 236, 238, 239, 257, 286, 298, 302, 304, 356]}}, "density_of_states": {"bin_width_cm-1": 20, "percent_of_modes": [0, 1, 4, 11, 14, 8, 5, 7, 1, 7, 8, 12, 7, 2, 4, 3, 2, 1, 2]}, "mean_frequency_cm-1": 173, "mean_frequency_by_element_cm-1": {"Ba": 97, "La": 126, "O": 245}, "debye_temperature_of_the_mean_frequency_K": 333, "widest_gap_cm-1": 12, "branch_groups": [{"branches": 18, "range_cm-1": [0, 168], "kinetic_energy_percent": {"Ba": 82, "La": 15}}, {"branches": 17, "range_cm-1": [180, 349], "kinetic_energy_percent": {"O": 96}}, {"branches": 1, "range_cm-1": [355, 378], "kinetic_energy_percent": {"O": 99}}], "zero_point_energy_meV_per_atom": 32.3, "vibrational_free_energy_meV_per_atom": {"50 K": 32, "100 K": 28, "200 K": 8, "298 K": -22, "600 K": -157, "1000 K": -394}, "vibrational_entropy_J_per_K_mol_atoms": {"50 K": 3.9, "100 K": 11.8, "200 K": 24.8, "298 K": 33.8, "600 K": 50.6, "1000 K": 63.2}, "isochoric_heat_capacity_J_per_K_mol_atoms": {"50 K": 7.5, "100 K": 15.4, "200 K": 21.5, "298 K": 23.3, "600 K": 24.5, "1000 K": 24.8}, "isochoric_specific_heat_at_298_K_J_per_g_K": 0.303, "mean_on_site_force_constant_N_per_m": {"Ba": 85, "La": 149, "O": 59}, "rms_displacement_along_one_axis_at_298_K_Å": {"Ba": 0.091, "La": 0.078, "O": 0.106}, "rms_displacement_along_one_axis_at_0_K_Å": {"Ba": 0.038, "La": 0.034, "O": 0.068}, "rms_displacement_by_axis_at_298_K_Å": {"Ba": {"a": 0.092, "b": 0.091, "c": 0.092}, "La": {"a": 0.078, "b": 0.079, "c": 0.078}, "O": {"a": 0.105, "b": 0.106, "c": 0.105}}}, "ground_state": {"method": "r²SCAN", "program": "dft", "energy_above_hull_meV_per_atom": 8, "magnetic_order": "none"}, "notes_on_the_results": {"notes": ["The zone's boundary is listed only where a wave doubles the cell. The softest mode there has 98% of its kinetic energy on Ba, and moves the atoms mostly along a. Ba moves furthest.", "It's calculated as a metal, without LO–TO splitting, so if the real crystal has a gap, the top of each band of modes may be too low.", "The remaining notes are on the crystal's structure and ground state.", "The ground state's Fermi level lies about 0.7 eV above a gap of about 2.4 eV, with 1 electron between them for every 12 atoms."]}, "run_times": {"this_property": ["r²SCAN single point, 100 runs: from 17 s (12 atoms, 480 k-points) to 2.5 min (24 atoms, 240 k-points) on 16 vCPUs, summing to 1.9 h.", "phonopy, phonon spectrum and thermal properties from given force constants (12 atoms): 2 s on 4 vCPUs (Intel Xeon).", "phonopy, phonon density of states from given force constants (12 atoms): 1 s on 4 vCPUs (Intel Xeon).", "phonopy, phonon dispersion from given force constants (12 atoms): 1 s on 4 vCPUs (Intel Xeon).", "Together these used 31 vCPU-hours."]}}